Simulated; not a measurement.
{"formula": "SrP15", "space_group": "P-1", "property": "Bader charges", "method": {"name": "r²SCAN+rVV10, with Bader's analysis of the density", "program": "our DFT code", "known_error": "In our tests on over 100 crystals, our DFT code's and VASP's mean charges of an element differed by 0.01 e in the median, and by about 0.3 e at most, in perchlorates, where our DFT code's match a calculation with all the electrons."}, "notes": ["Sites are numbered by element in the order of the structure's list, and are given only where an element's atoms differ by 0.05 e or more.", "A Bader charge is not an oxidation state: in a salt it's usually smaller, and in an alloy it also counts how the atoms share the space.", "Our own script averages the atoms' charges, and gives any maximum of the density on a bond between two like atoms of a non-metal or metalloid to those atoms.", "Electrons between the atoms, as in an electride, count as an atom's unless the density has a maximum there."], "values": {"mean_charges_e": {"Sr": 1.5, "P": -0.1}, "charges_of_unlike_sites_e": {"P1": -0.02, "P2": 0.02, "P3": -0.2, "P4": -0.02, "P5": -0.48, "P6": 0.0, "P7": -0.2, "P8": -0.21, "P9": -0.01, "P10": 0.01, "P11": 0.01, "P12": -0.18, "P13": 0.0, "P14": -0.05, "P15": -0.18}, "mean_basin_volumes_Å3": {"Sr": 19.8, "P": 21.3}}, "structure": {"cell": {"a": 6.963, "b": 9.102, "c": 11.438, "alpha": 91.38, "beta": 101.1, "gamma": 106.98}, "sites": [["Sr", "2i", 0.2076, 0.2133, 0.4961], ["P", "2i", 0.0044, 0.3485, 0.9123], ["P", "2i", 0.0325, 0.8923, 0.1502], ["P", "2i", 0.0416, 0.4381, 0.3343], ["P", "2i", 0.0869, 0.7656, 0.7945], ["P", "2i", 0.1257, 0.9017, 0.3437], ["P", "2i", 0.2319, 0.5812, 0.2228], ["P", "2i", 0.2555, 0.4922, 0.6722], ["P", "2i", 0.2696, 0.8766, 0.667], ["P", "2i", 0.3216, 0.983, 0.086], ["P", "2i", 0.3039, 0.4584, 0.87], ["P", "2i", 0.3333, 0.6927, 0.9383], ["P", "2i", 0.366, 0.7934, 0.3471], ["P", "2i", 0.384, 0.23, 0.1303], ["P", "2i", 0.4458, 0.0907, 0.7794], ["P", "2i", 0.4787, 0.7163, 0.6717]], "relaxed_in": "r²SCAN+rVV10", "starting_structure": "a guess, made by putting other elements into another crystal's structure, and relaxing or resizing it with learned potentials"}, "ground_state": {"method": "r²SCAN+rVV10", "program": "our DFT code", "energy_above_hull_meV_per_atom": 38, "magnetic_order": "none"}, "notes_on_the_results": {"notes": ["The remaining notes are on the crystal's structure and ground state.", "The ground state's Fermi level lies about 0.7 eV above a gap of about 0.8 eV, with 2 electrons between them for every 32 atoms."]}, "run_times": {"this_property": ["Our DFT code, r²SCAN+rVV10 single point with Bader charges (32 atoms, 140 k-points): 50 s on 16 vCPUs (AMD EPYC)."]}}